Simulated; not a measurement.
{"series": "incorporation of an adatom, as the crystal changes (dopant: As; its sublattice: anion sites; face: (110); cover: none)", "what_changes": "the crystal", "about": "These values are gathered from the members' own records, and the series may have further members that aren't given here. A pair of members is compared in the methods that have both. The methods disagree on it if two put it in opposite orders, each by more than any stated margin, and it's otherwise too close to tell if one is within that margin. Signs are counted likewise. A percentage is null where the mean size is within the margin. Agreement between methods doesn't show that they're right.", "quantities": [{"quantity": "the incorporation energy, in eV", "methods_and_checks": ["Plane-wave PAW DFT on slabs in VASP 6.6.1, with no zero-point terms. A learned potential proposed the structures, r²SCAN+rVV10 converged them, and any other method is a single point on those. This sort of energy hasn't been checked against measurements. These checks, and any counts of repeated searches, are from calculations in our DFT code, another code. On our DFT code's structures for 81 cases, VASP's barriers and energies differed from that code's by a mean 0.016 eV in r²SCAN+rVV10 (1.4% of their mean size), by 0.009 eV or less in HSE06-D3(BJ) and RPBE (under 1%), and by 0.031 eV in rev-vdW-DF2 (3%). In the 38 quickest of 64 cases that were repeated whole, r²SCAN+rVV10's values differed by a median 0.013 eV (1%). But three of those searches ended with another path or site, and had values up to fourfold, or 1.5 eV, apart. RPBE has no dispersion term, so can put a state that dispersion binds, as it does a large adsorbed molecule, far too high. The methods' agreement is therefore also counted without it."], "members": [{"member": "GaP", "r²SCAN+rVV10": 0.14, "HSE06-D3(BJ)": 0.17, "rev-vdW-DF2": 0.2, "RPBE": 0.19}, {"member": "InP", "r²SCAN+rVV10": -0.01, "HSE06-D3(BJ)": -0.02, "rev-vdW-DF2": 0.04, "RPBE": 0.0}], "agreement": {"margin": 0.03, "all methods but RPBE": {"on_each_member's_sign": {"agree": 1, "disagree": 0, "too_close_to_tell": 1}, "on_each_pair's_order": {"agree": 1, "disagree": 0}}, "all methods": {"on_each_member's_sign": {"agree": 1, "disagree": 0, "too_close_to_tell": 1}, "on_each_pair's_order": {"agree": 1, "disagree": 0}}, "HSE06-D3(BJ) against r²SCAN+rVV10": {"on_each_member's_sign": {"agree": 1, "disagree": 0, "too_close_to_tell": 1}, "on_each_pair's_order": {"agree": 1, "disagree": 0}, "mean_difference": 0.01, "mean_absolute_difference_as_percent_of_the_mean_size": 26.7, "mean_absolute_difference_in_changes_between_members_as_percent_of_their_mean_size": 26.7}, "rev-vdW-DF2 against r²SCAN+rVV10": {"on_each_member's_sign": {"agree": 1, "disagree": 0, "too_close_to_tell": 1}, "on_each_pair's_order": {"agree": 1, "disagree": 0}, "mean_difference": 0.055, "mean_absolute_difference_as_percent_of_the_mean_size": 73.3, "mean_absolute_difference_in_changes_between_members_as_percent_of_their_mean_size": 6.7}, "RPBE against r²SCAN+rVV10": {"on_each_member's_sign": {"agree": 1, "disagree": 0, "too_close_to_tell": 1}, "on_each_pair's_order": {"agree": 1, "disagree": 0}, "mean_difference": 0.03, "mean_absolute_difference_as_percent_of_the_mean_size": 40.0, "mean_absolute_difference_in_changes_between_members_as_percent_of_their_mean_size": 26.7}}}]}